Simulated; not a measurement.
{"property": "energy of slip along a plane", "host": "Sc", "host_structure": "hcp", "slip": "slip by 1/3[-1 2 -1 0] on (1 0 -1 1)", "series": ["The slip by 1/3[-1 2 -1 0] on (1 0 -1 1) in hcp crystals", "Slip in hcp Sc"], "definition": "It's the generalised stacking-fault energy: the excess over the perfect crystal, for each unit of area, as the crystal above a plane slips on that below. Its highest value is the unstable fault energy, and isn't a dislocation's Peierls barrier. On the straight path the atoms and the cell relax only along the normal. Its second half mirrors its first. On the free path they also relax sideways, at right angles to the vector. No atom relaxes along the vector, and the plane keeps its smallest cell, so a lower route may exist.", "method": "r²SCAN, with plane waves and PAW, in a leaning periodic cell of 18 atoms with no vacuum, and one slip plane in its 23 Å. The learned potential PET-MAD mapped 143 shifts, up to 1.2 Å to either side of the straight path. Its lowest route gave the free path's starts. The plane waves faded out smoothly about a cutoff of 330 eV, with Gaussian smearing of 0.2 eV, and energies are taken to zero width. It was relaxed on 10×6×1 (generalised) k-points, and its energy is on 17×9×2 (generalised). r²SCAN gives the perfect crystal a moment of up to 0.64 μB an atom, though it isn't a magnet, so every run was without spin. PBEsol, RPBE and LDA repeated the highest points as single points on r²SCAN's structures, at 300, 300 and 300 eV. The structures were scaled by 0.983 for PBEsol, 1.009 for RPBE and 0.967 for LDA, which brings the pure host to that functional's own volume. There is no spin–orbit coupling, and no vibration or temperature. Neighbours are listed out to 3.95 Å, or to 1.22 times the nearest one's distance if that is more.", "known_errors": "The energy of slip hasn't been checked against measurements. Cells half as long again moved six curves' tops by 0.3% on average. A search on a wider grid, with about four times the points, found no lower unbroken path for any of 20 curves drawn at random.", "geometry_r2SCAN": {"vector_in_the_printed_cells_ang": [-3.329, 0.0, 0.0], "its_length_ang": 3.329, "gap_between_the_atomic_planes_ang": 2.101}, "straight_path": {"highest_energy_mJ_per_m2": {"r2SCAN": 544, "PBEsol": 540, "RPBE": 506, "LDA": 537}, "its_share_of_the_vector": 0.5, "steepest_slope_r2SCAN_GPa": 5.68, "curve_r2SCAN": {"share_of_the_vector": [0.083, 0.167, 0.25, 0.333, 0.417, 0.5], "energy_mJ_per_m2": [60.3, 198, 343, 455, 522, 544], "restoring_stress_GPa": [4.17, 5.69, 4.92, 3.33, 1.62, 0.0], "expansion_along_the_normal_ang": [0.04, 0.14, 0.18, 0.21, 0.22], "shortest_distance_across_the_plane_ang": ["Sc–Sc 3.13", "Sc–Sc 3.09", "Sc–Sc 3.09", "Sc–Sc 3.10", "Sc–Sc 3.10", "Sc–Sc 3.10"]}, "at_the_highest_point_r2SCAN": {"on_the_coarser_mesh_mJ_per_m2": 540, "nearest_inequivalent_atoms": [{"element": "Sc", "height_ang": -4.05, "neighbours_ang": "1 Sc at 3.096, 3 Sc at 3.227, 2 Sc at 3.264, 2 Sc at 3.302, 2 Sc at 3.329, 2 Sc at 3.366"}, {"element": "Sc", "height_ang": -3.69, "neighbours_ang": "4 Sc at 3.227, 2 Sc at 3.248, 2 Sc at 3.257, 2 Sc at 3.320, 2 Sc at 3.329"}, {"element": "Sc", "height_ang": -1.56, "neighbours_ang": "1 Sc at 3.149, 3 Sc at 3.221, 2 Sc at 3.248, 2 Sc at 3.302, 2 Sc at 3.329, 2 Sc at 3.787"}, {"element": "Sc", "height_ang": -1.26, "neighbours_ang": "1 Sc at 3.096, 1 Sc at 3.102, 1 Sc at 3.149, 3 Sc at 3.221, 2 Sc at 3.257, 2 Sc at 3.329"}], "cell_ang": [[3.329, 0.0, 0.0], [1.664, 5.948, 0.0], [0.0, 0.679, 22.908]], "atoms_ang": ["Sc 1.664 3.466 1.081", "Sc 3.329 0.725 1.497", "Sc 3.329 4.863 3.600", "Sc 1.664 2.122 4.023", "Sc 3.329 0.313 6.170", "Sc 3.329 3.519 6.533", "Sc 1.664 1.710 8.656", "Sc 1.664 4.917 8.959", "Sc 1.664 3.107 11.478", "Sc 3.329 0.366 11.781", "Sc 3.329 4.504 13.904", "Sc 1.664 1.763 14.267", "Sc 1.664 5.901 16.415", "Sc 3.329 3.160 16.837", "Sc 1.664 1.351 18.940", "Sc 1.664 4.558 19.356", "Sc 3.329 2.748 21.464", "Sc 3.329 5.955 21.881"]}}, "free_path": {"highest_energy_mJ_per_m2": {"r2SCAN": 529, "PBEsol": 530, "RPBE": 494, "LDA": 530}, "its_share_of_the_vector": 0.5, "curve_r2SCAN": {"share_of_the_vector": [0.083, 0.167, 0.25, 0.333, 0.417, 0.5, 0.583, 0.667, 0.75, 0.833, 0.917], "energy_mJ_per_m2": [60.1, 196, 335, 443, 508, 529, 508, 443, 335, 196, 60.1], "restoring_stress_GPa": [4.16, 5.59, 4.78, 3.2, 1.53, 0.0, -1.53, -3.2, -4.78, -5.59, -4.16], "expansion_along_the_normal_ang": [0.03, 0.12, 0.16, 0.18, 0.19, 0.18, 0.16, 0.12, 0.03], "move_to_the_side_ang": [-0.01, -0.01, -0.01, -0.02, -0.07, -0.09, -0.07, -0.02, -0.01, -0.01, -0.01], "shortest_distance_across_the_plane_ang": ["Sc–Sc 3.13", "Sc–Sc 3.11", "Sc–Sc 3.12", "Sc–Sc 3.11", "Sc–Sc 3.10", "Sc–Sc 3.09", "Sc–Sc 3.10", "Sc–Sc 3.11", "Sc–Sc 3.12", "Sc–Sc 3.11", "Sc–Sc 3.13"]}, "at_the_highest_point_r2SCAN": {"on_the_coarser_mesh_mJ_per_m2": 524, "nearest_inequivalent_atoms": [{"element": "Sc", "height_ang": -4.04, "neighbours_ang": "1 Sc at 3.075, 1 Sc at 3.211, 2 Sc at 3.244, 2 Sc at 3.266, 2 Sc at 3.301, 2 Sc at 3.329, 2 Sc at 3.358"}, {"element": "Sc", "height_ang": -3.66, "neighbours_ang": "1 Sc at 3.211, 5 Sc at 3.245, 2 Sc at 3.266, 2 Sc at 3.318, 2 Sc at 3.329"}, {"element": "Sc", "height_ang": -1.55, "neighbours_ang": "3 Sc at 3.169, 2 Sc at 3.246, 1 Sc at 3.278, 2 Sc at 3.301, 2 Sc at 3.329, 2 Sc at 3.713"}, {"element": "Sc", "height_ang": -1.26, "neighbours_ang": "1 Sc at 3.075, 1 Sc at 3.088, 3 Sc at 3.170, 2 Sc at 3.266, 1 Sc at 3.278, 2 Sc at 3.329"}, {"element": "Sc", "height_ang": 1.55, "neighbours_ang": "3 Sc at 3.170, 2 Sc at 3.246, 1 Sc at 3.278, 2 Sc at 3.301, 2 Sc at 3.329, 2 Sc at 3.713"}], "cell_ang": [[3.329, 0.0, 0.0], [1.664, 5.948, 0.0], [0.0, 0.77, 22.884]], "atoms_ang": ["Sc 1.664 3.544 1.185", "Sc 3.329 0.803 1.599", "Sc 3.329 4.947 3.703", "Sc 1.664 2.207 4.123", "Sc 3.329 0.389 6.267", "Sc 3.329 3.578 6.645", "Sc 1.664 1.766 8.763", "Sc 1.664 5.031 9.050", "Sc 1.664 3.241 11.567", "Sc 3.329 0.559 11.854", "Sc 3.329 4.694 13.972", "Sc 1.664 1.935 14.350", "Sc 1.664 6.065 16.495", "Sc 3.329 3.324 16.914", "Sc 1.664 1.521 19.018", "Sc 1.664 4.727 19.433", "Sc 3.329 2.918 21.542", "Sc 3.329 6.124 21.959"]}}, "perfect_crystal_r2SCAN": {"space_group": "P6_3/mmc (194)", "unstrained_cell_to_which_the_indices_refer": {"a_ang": 3.329, "b_ang": 3.329, "c_ang": 5.202, "alpha": 90.0, "beta": 90.0, "gamma": 120.0}, "bulk_modulus_at_fixed_shape_and_sites_GPa": 55, "atoms": [{"element": "Sc", "neighbours_ang": "6 Sc at 3.234, 6 Sc at 3.329"}]}, "run_times": ["r²SCAN relaxation of the perfect crystal, in the DFT code (2 atoms): 36 s on 8 vCPUs (AMD EPYC).", "a search of paths of slip on the learned potential PET-MAD (10 atoms): 17 s on 16 vCPUs (AMD EPYC).", "r²SCAN single points of the perfect crystal, in the DFT code (18 atoms): 93 s on 8 vCPUs (AMD EPYC).", "r²SCAN relaxations and single points along a slip, in the DFT code, 3 runs (18 atoms): 104 to 1,110 s each on 16 vCPUs (AMD EPYC, Intel Xeon, Intel Xeon 6975P-C).", "PBEsol search for the perfect crystal's volume, in the DFT code (2 atoms): 21 s on 8 vCPUs (Intel Xeon).", "PBEsol single points on r²SCAN's structures, in the DFT code (18 atoms): 36 s on 16 vCPUs (Intel Xeon).", "RPBE search for the perfect crystal's volume, in the DFT code (2 atoms): 21 s on 8 vCPUs (Intel Xeon).", "RPBE single points on r²SCAN's structures, in the DFT code (18 atoms): 30 s on 16 vCPUs (Intel Xeon).", "LDA search for the perfect crystal's volume, in the DFT code (2 atoms): 22 s on 8 vCPUs (Intel Xeon).", "LDA single points on r²SCAN's structures, in the DFT code (18 atoms): 55 s on 16 vCPUs (Intel Xeon)."]}